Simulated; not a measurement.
{"formula": "Sr2SnS5", "space_group": "P2_12_12", "property": "Bader charges", "method": {"name": "r²SCAN, with Bader's analysis of the density", "program": "our DFT code", "known_error": "In our tests on over 100 crystals, our DFT code's and VASP's mean charges of an element differed by 0.01 e in the median, and by about 0.3 e at most, in perchlorates, where our DFT code's match a calculation with all the electrons."}, "notes": ["Sites are numbered by element in the order of the structure's list, and are given only where an element's atoms differ by 0.05 e or more.", "A Bader charge is not an oxidation state: in a salt it's usually smaller, and in an alloy it also counts how the atoms share the space.", "Our own script averages the atoms' charges, and gives any maximum of the density on a bond between two like atoms of a non-metal or metalloid to those atoms.", "The values leave out spin–orbit coupling.", "The remaining notes are on the crystal's structure and ground state.", "The gap in r²SCAN is typically 20 to 30% too narrow, by our tests."], "caution": "The crystal's structure or ground state is in some doubt; see the notes after the results.", "values": {"mean_charges_e": {"Sr": 1.55, "Sn": 1.62, "S": -0.95}, "charges_of_unlike_sites_e": {"Sn1": 1.64, "Sn2": 1.59, "S1": -0.27, "S2": -0.28, "S3": -1.1, "S4": -1.07, "S5": -0.64, "S6": -0.67, "S7": -1.17, "S8": -1.07, "S9": -1.15, "S10": -1.09, "S11": -1.14, "S12": -1.16}, "mean_basin_volumes_Å3": {"Sr": 18.3, "Sn": 16.9, "S": 28.0}}, "structure": {"cell": {"a": 11.652, "b": 15.9, "c": 8.354}, "sites": [["Sr", "4c", 0.1143, 0.1775, 0.2452], ["Sr", "4c", 0.1193, 0.1787, 0.7462], ["Sr", "4c", 0.2449, 0.4299, 0.2539], ["Sr", "4c", 0.2499, 0.4273, 0.7546], ["Sn", "4c", 0.0542, 0.6066, 0.9884], ["Sn", "4c", 0.0895, 0.6708, 0.5103], ["S", "2a", 0, 0, 0.1324], ["S", "2a", 0, 0, 0.6419], ["S", "2b", 0, 0.5, 0.2077], ["S", "2b", 0, 0.5, 0.7776], ["S", "4c", 0.0543, 0.8983, 0.9954], ["S", "4c", 0.0558, 0.8996, 0.5007], ["S", "4c", 0.1182, 0.325, 0.5022], ["S", "4c", 0.1247, 0.733, 0.773], ["S", "4c", 0.1277, 0.3187, 0.0033], ["S", "4c", 0.1313, 0.7461, 0.2686], ["S", "4c", 0.2446, 0.0727, 0.9908], ["S", "4c", 0.2431, 0.5697, 0.5092]], "relaxed_in": "r²SCAN", "starting_structure": "a guess, made by putting other elements into another crystal's structure, and relaxing or resizing it with learned potentials"}, "ground_state": {"method": "r²SCAN", "program": "our DFT code", "energy_above_hull_meV_per_atom": 0, "magnetic_order": "none"}, "notes_on_the_results": {"notes": ["The remaining notes are on the crystal's structure and ground state.", "Learned potentials relaxed some other structures of this formula and put them higher, and DFT didn't calculate them, so one may still be lower."]}, "run_times": {"this_property": ["Our DFT code, r²SCAN single point with Bader charges (64 atoms, 36 k-points): 68 s on 16 vCPUs (AMD EPYC)."]}}